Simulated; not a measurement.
{"material": "I4/mcm AgAuF₄(110) on P-3m1 HfSe₂(0001)", "family": "junctions of semiconductors and insulators", "design": {"substrate": "HfSe2", "film": "AgAuF4", "fit": 1}, "method": "One abrupt interface between two stoichiometric slabs in vacuum, at 0 K, with the film strained to the substrate. Indices are on the axes of each space group's standard setting. Each crystal was relaxed beforehand in r²SCAN+rVV10 in VASP. The learned potential PET-MAD ranked its faces and endings, and with D3 chose the arrangement, and but for magnetic metals and some other magnets set the film's thinning and inner displacements and each slab's far face, which DFT holds as they are. r²SCAN+rVV10 in our DFT code (PAW, 480 eV, dipole correction) relaxed up to 6 Å on each side of the interface, and the same atoms of each slab alone, for up to three pairs of endings. The values are those of the pair with the highest work of separation less the cost of its two cuts, which is the potential's less what the bare slabs gain in DFT. Band edges are those of the unstrained bulk crystals in HSE06, plus any spin–orbit shift from r²SCAN in VASP, lined up by the atoms' potentials in each slab's middle, and followed to the interface along any field there.", "check_against_measurements": {"summary": "The valence offsets were compared with published measurements on 103 pairs, whatever face was measured, and the conduction offsets on 40, many of them derived from measured gaps. They were 0.91 and 0.93 eV off (root mean square). Half of the valence offsets were within 0.38 eV, but 19 missed by over 1 eV, and the worst by 3.9 eV. Sorted afterwards, those with a face that is said to be made neutral by a partly filled plane, or with a warning of a field, did no better than predicting no change, and those with a gap of over 6 eV were about 1.2 eV off. The work and the dipole are unchecked. About a fifth of the library was added after this comparison: most of its magnets, ordered alloys and semimetals, every crystal of over 24 atoms, and those with Pr, Nd or a noble gas.", "properties": {"valence offset": {"bar": "missed, with a mean error in a change of 0.92 eV, against a bar of 0.35 and 1.76 for predicting no change", "least_change_taken_as_resolved": "0.95 eV"}, "conduction offset": {"bar": "missed, with a mean error in a change of 0.70 eV, against a bar of 0.35 and 1.42 for predicting no change", "least_change_taken_as_resolved": "0.95 eV"}}}, "known_limit": "Our DFT code often warns that a k-mesh, which is shifted off Γ, lacks the crystal's symmetry. For 107 bulk crystals with that warning, the HSE06 gaps were within 0.1 eV of VASP's. Its effect on the slabs is untested.", "warnings": ["Nothing tests how far the two crystals would react in time, or whether this interface could be grown. Other faces, endings or oxygen contents can give very different values."], "caution": "Some of these results are doubtful; see the notes after them.", "substrate": {"formula": "HfSe2", "space_group": "P-3m1", "lattice_lengths_A": [3.755, 3.755, 6.19], "face": "(0001)", "cells_in_the_ending": 1, "outer_planes_before_relaxing": "Se, Hf at 1.6 Å", "on_the_relaxed_bare_face": "each element's outermost atom lies at a depth of 0.0 Å for Se and 1.5 Å for Hf", "hse06_gap_eV": 1.0, "r2scan_rvv10_gap_without_spin_orbit_coupling_eV": 0.78, "spin_orbit_coupling_included": true, "bare_ionisation_energy_eV": 5.87, "bare_electron_affinity_eV": 4.87}, "film": {"formula": "AgAuF4", "space_group": "I4/mcm", "lattice_lengths_A": [5.623, 5.623, 10.803], "face": "(110)", "cells_in_the_ending": 1, "outer_planes_before_relaxing": "Ag, F₂ at 0.6 Å, Au₂F₄ at 2.0 Å (the cut goes through a plane of Ag₂, and leaves it partly filled, with Ag)", "on_the_relaxed_bare_face": "each element's outermost atom lies at a depth of 0.0 Å for Ag, 0.2 Å for F and 1.6 Å for Au", "note": "The lattice lengths are the unstrained crystal's, and the bare levels the strained film's.", "hse06_gap_eV": 2.3, "r2scan_rvv10_gap_without_spin_orbit_coupling_eV": 1.03, "spin_orbit_coupling_included": true, "bare_ionisation_energy_eV": 6.84, "bare_electron_affinity_eV": 4.54}, "fit": "2 cells of AgAuF₄(110) on 7 of HfSe₂(0001), with [1-1-1] along [1-100], in 85.5 Å² and 228 atoms; the film is strained by +3.5% and −3.9% in the plane and +0.9% along its normal", "values": {"valence_offset_eV": -0.56, "conduction_offset_eV": 0.74, "work_of_separation_J_per_m2": 0.45, "shortest_distance_across_A": 2.45, "interface_dipole_eV": 0.42, "alignment": "straddling (type I), with the lower conduction edge in HfSe₂ and the higher valence edge in HfSe₂"}, "standard_errors": {}, "definitions": {"valence_offset_eV": "The film's valence edge less the substrate's.", "conduction_offset_eV": "The film's conduction edge less the substrate's.", "work_of_separation_J_per_m2": "The energy to part the interface into two relaxed slabs, with the film still strained.", "shortest_distance_across_A": "The shortest distance between an atom of the substrate and one of the film.", "interface_dipole_eV": "How far joining raises the film's levels against the substrate's, from where a common vacuum level puts them."}, "search": ["the learned potential PET-MAD, with D3's dispersion, relaxed 32 placings, and has a work of separation of 0.46 J/m² for this one", "HfSe₂ ends, before relaxing and in one cell of its face, in Se, Hf at 1.6 Å", "AgAuF₄ ends, before relaxing and in one cell of its face, in Ag, F₂ at 0.6 Å, Au₂F₄ at 2.0 Å (the cut goes through a plane of Ag₂, and leaves it partly filled, with Ag)"], "other_endings": [], "bonding": "shortest distance across 2.45 Å (Ag–Se, the film's atom first); contacts within 1.17 times their covalent radii and 0.7 Å of both atoms' shortest: Ag–Se 3.5 per nm² at 2.45–2.76 Å", "structure": {"cell_A": [[0.0, 6.503, 0.0], [-13.142, -3.252, 0.0], [0.0, 0.0, 61.44]], "symbols": "Se Hf Se Se Hf Se Se Hf Se Se Hf Se Se Hf Se Se Hf Se Se Hf Se Se Hf Se Se Hf Se Se Hf Se Se Hf Se Se Hf Se Se Hf Se Se Hf Se Se Hf Se Se Hf Se Se Hf Se Se Hf Se Se Hf Se Se Hf Se Se Hf Se Se Hf Se Se Hf Se Se Hf Se Se Hf Se Se Hf Se Se Hf Se Se Hf Se Ag F F Au Au F F F F F F Ag Ag F F Au Au F F F F F F Ag Ag F F Au Au F F F F F F Ag Ag F F Au Au F F F F F F Ag Ag F F Au Au F F F F F F Ag Ag F F Au Au F F F F F F Ag Ag F F Au Au F F F F F F Ag Ag F F Au Au F F F F F F Ag Ag F F Au Au F F F F F F Ag Ag F F Au Au F F F F F F Ag Ag F F Au Au F F F F F F Ag Ag F F Au Au F F F F F F Ag", "substrate_atoms": 84, "positions_from_the_learned_potential_A": [[-9.39, 1.08, 6.86], [-11.27, -0.01, 8.42], [-11.27, 2.17, 9.97], [-9.39, 1.08, 13.07], [-11.26, -0.0, 14.63], [-11.26, 2.17, 16.18], [-9.39, 1.08, 19.26], [-11.26, -0.0, 20.82], [-11.26, 2.17, 22.37], [-9.32, 1.12, 25.49], [-11.19, 0.05, 26.99], [-11.27, 2.19, 28.58], [-5.63, 1.08, 6.86], [-7.51, -0.01, 8.42], [-7.51, 2.17, 9.97], [-5.63, 1.08, 13.07], [-7.51, -0.0, 14.63], [-7.51, 2.17, 16.18], [-5.63, 1.08, 19.26], [-7.51, -0.0, 20.82], [-7.51, 2.17, 22.37], [-5.66, 1.08, 25.5], [-7.49, -0.0, 27.13], [-7.5, 2.23, 28.64], [-7.51, 4.33, 6.86], [-9.39, 3.25, 8.42], [-9.39, -1.08, 9.97], [-7.51, 4.34, 13.07], [-9.39, 3.25, 14.63], [-9.39, -1.08, 16.18], [-7.51, 4.34, 19.26], [-9.39, 3.25, 20.82], [-9.39, -1.08, 22.37], [-7.5, 4.37, 25.51], [-9.41, 3.29, 27.04], [-9.41, -1.06, 28.59], [-1.88, 1.08, 6.86], [-3.76, -0.01, 8.42], [-3.76, 2.17, 9.97], [-1.88, 1.08, 13.07], [-3.75, -0.0, 14.63], [-3.75, 2.17, 16.18], [-1.88, 1.08, 19.26], [-3.75, -0.0, 20.82], [-3.75, 2.17, 22.37], [-1.88, 1.09, 25.44], [-3.73, 0.05, 27.03], [-3.73, 2.2, 28.55], [-3.76, 4.33, 6.86], [-5.64, 3.25, 8.42], [-5.63, -1.08, 9.97], [-3.75, 4.34, 13.07], [-5.63, 3.25, 14.63], [-5.63, -1.08, 16.18], [-3.75, 4.34, 19.26], [-5.63, 3.25, 20.82], [-5.63, -1.08, 22.37], [-3.79, 4.39, 25.45], [-5.62, 3.24, 27.02], [-5.58, -1.09, 28.63], [-11.27, -2.17, 6.86], [-0.0, 6.5, 8.42], [-0.0, 2.17, 9.97], [-11.26, -2.17, 13.07], [0.0, 0.0, 14.63], [-0.0, 2.17, 16.18], [-11.26, -2.17, 19.26], [0.0, 0.0, 20.82], [-0.0, 2.17, 22.37], [-11.24, -2.15, 25.46], [-13.14, 3.2, 26.97], [-13.14, -1.06, 28.44], [-0.0, 4.33, 6.86], [-1.88, 3.25, 8.42], [-1.88, 5.42, 9.97], [-0.0, 4.34, 13.07], [-1.88, 3.25, 14.63], [-1.88, 5.42, 16.18], [-0.0, 4.34, 19.26], [-1.88, 3.25, 20.82], [-1.88, 5.42, 22.37], [-13.12, 1.08, 25.43], [-1.93, 3.29, 26.96], [-1.86, 5.43, 28.56], [-10.17, 2.86, 54.58], [-7.91, 2.81, 54.36], [-5.86, 4.6, 54.35], [-6.89, 3.7, 52.95], [-10.19, -0.38, 52.66], [-10.43, 1.54, 52.65], [-9.95, -2.29, 52.67], [-8.26, -0.22, 52.66], [-5.55, 1.09, 52.68], [-5.94, 4.64, 51.52], [-7.85, 2.76, 51.53], [-6.9, 0.45, 50.81], [-10.18, 2.89, 50.64], [-11.06, -1.43, 50.05], [-9.31, 0.7, 50.05], [-10.18, -0.36, 48.67], [-6.9, 3.7, 48.68], [-7.2, -0.87, 48.67], [-6.61, 1.77, 48.68], [-11.54, 2.28, 48.67], [-8.83, 3.49, 48.68], [-9.39, 0.72, 47.26], [-10.98, -1.44, 47.26], [-10.19, 2.89, 46.68], [-6.9, 0.45, 46.65], [-7.69, 2.62, 46.08], [-6.11, 4.78, 46.08], [-6.9, 3.7, 44.66], [-10.19, -0.36, 44.66], [-10.49, 1.57, 44.66], [-9.89, -2.3, 44.67], [-8.26, -0.15, 44.66], [-5.55, 1.05, 44.67], [-6.11, 4.78, 43.25], [-7.69, 2.62, 43.25], [-6.9, 0.45, 42.67], [-10.19, 2.89, 42.64], [-10.98, -1.44, 42.07], [-9.4, 0.72, 42.07], [-10.18, -0.36, 40.65], [-6.9, 3.7, 40.65], [-7.2, -0.87, 40.65], [-6.61, 1.77, 40.66], [-11.54, 2.28, 40.65], [-8.83, 3.49, 40.66], [-9.39, 0.72, 39.23], [-10.98, -1.44, 39.24], [-10.19, 2.89, 38.66], [-6.9, 0.45, 38.63], [-7.69, 2.62, 38.06], [-6.11, 4.78, 38.06], [-6.9, 3.7, 36.64], [-10.19, -0.36, 36.64], [-10.49, 1.57, 36.64], [-9.89, -2.3, 36.64], [-8.26, -0.15, 36.64], [-5.55, 1.05, 36.65], [-6.05, 4.76, 35.24], [-7.75, 2.64, 35.24], [-6.9, 0.44, 34.62], [-10.16, 2.91, 34.5], [-11.06, -1.34, 33.92], [-9.22, 0.65, 33.92], [-10.14, -0.34, 32.51], [-6.91, 3.68, 32.53], [-7.13, -0.9, 32.52], [-6.68, 1.75, 32.51], [-11.57, 2.25, 32.65], [-8.83, 3.51, 32.52], [-9.19, 0.65, 31.13], [-11.11, -1.32, 31.14], [-6.9, 0.39, 30.54], [-3.6, 4.48, 54.58], [-1.34, 4.44, 54.36], [-12.43, 2.97, 54.35], [-0.32, 5.33, 52.95], [-3.62, 1.25, 52.66], [-3.86, 3.16, 52.65], [-3.38, -0.66, 52.67], [-1.69, 1.41, 52.66], [-12.12, -0.53, 52.68], [-12.51, 3.01, 51.52], [-1.28, 4.39, 51.53], [-0.33, 2.07, 50.81], [-3.61, 4.51, 50.64], [-4.49, 0.2, 50.05], [-2.74, 2.33, 50.05], [-3.61, 1.26, 48.67], [-0.33, 5.33, 48.68], [-0.63, 0.76, 48.67], [-0.03, 3.39, 48.68], [-4.97, 3.91, 48.67], [-2.26, 5.12, 48.68], [-2.82, 2.34, 47.26], [-4.41, 0.18, 47.26], [-3.62, 4.51, 46.68], [-0.33, 2.08, 46.65], [-1.12, 4.25, 46.08], [-12.68, 3.16, 46.08], [-0.33, 5.33, 44.66], [-3.62, 1.26, 44.66], [-3.91, 3.2, 44.66], [-3.32, -0.67, 44.67], [-1.68, 1.47, 44.66], [-12.12, -0.57, 44.67], [-12.68, 3.15, 43.25], [-1.12, 4.25, 43.25], [-0.33, 2.07, 42.67], [-3.62, 4.52, 42.64], [-4.41, 0.18, 42.07], [-2.83, 2.35, 42.07], [-3.61, 1.26, 40.65], [-0.33, 5.33, 40.65], [-0.63, 0.76, 40.65], [-0.03, 3.39, 40.66], [-4.97, 3.91, 40.65], [-2.26, 5.12, 40.66], [-2.82, 2.34, 39.23], [-4.41, 0.18, 39.24], [-3.62, 4.51, 38.66], [-0.33, 2.08, 38.63], [-1.12, 4.25, 38.06], [-12.68, 3.16, 38.06], [-0.33, 5.33, 36.64], [-3.62, 1.26, 36.64], [-3.91, 3.2, 36.64], [-3.32, -0.67, 36.64], [-1.68, 1.47, 36.64], [-12.12, -0.57, 36.65], [-12.6, 3.13, 35.26], [-1.2, 4.27, 35.25], [-0.31, 2.07, 34.71], [-3.65, 4.49, 34.51], [-4.58, 0.26, 33.9], [-2.7, 2.22, 33.99], [-3.61, 1.27, 32.55], [-0.35, 5.28, 32.66], [-0.65, 0.69, 32.72], [-0.04, 3.37, 32.66], [-4.98, 3.85, 32.55], [-2.28, 5.07, 32.62], [-2.57, 2.26, 31.23], [-4.55, 0.37, 31.1], [-0.3, 1.94, 30.86]], "relaxed_positions_A": [[-9.39, 1.08, 6.86], [-11.27, -0.01, 8.42], [-11.27, 2.17, 9.97], [-9.39, 1.08, 13.07], [-11.26, 0.0, 14.63], [-11.26, 2.17, 16.18], [-9.39, 1.08, 19.26], [-11.26, 0.0, 20.82], [-11.26, 2.17, 22.37], [-9.33, 1.11, 25.48], [-11.22, 0.04, 26.98], [-11.28, 2.18, 28.58], [-5.63, 1.08, 6.86], [-7.51, -0.01, 8.42], [-7.51, 2.17, 9.97], [-5.63, 1.08, 13.07], [-7.51, 0.0, 14.63], [-7.51, 2.17, 16.18], [-5.63, 1.08, 19.26], [-7.51, 0.0, 20.82], [-7.51, 2.17, 22.37], [-5.65, 1.09, 25.49], [-7.5, -0.0, 27.1], [-7.5, 2.22, 28.63], [-7.51, 4.33, 6.86], [-9.39, 3.25, 8.42], [-9.39, -1.08, 9.97], [-7.51, 4.34, 13.07], [-9.39, 3.25, 14.63], [-9.39, -1.08, 16.18], [-7.51, 4.34, 19.26], [-9.39, 3.25, 20.82], [-9.39, -1.08, 22.37], [-7.5, 4.36, 25.5], [-9.4, 3.28, 27.05], [-9.41, -1.07, 28.59], [-1.88, 1.08, 6.86], [-3.76, -0.01, 8.42], [-3.76, 2.17, 9.97], [-1.88, 1.08, 13.07], [-3.75, 0.0, 14.63], [-3.75, 2.17, 16.18], [-1.88, 1.08, 19.26], [-3.75, 0.0, 20.82], [-3.75, 2.17, 22.37], [-1.89, 1.09, 25.44], [-3.74, 0.04, 27.04], [-3.74, 2.2, 28.55], [-3.76, 4.33, 6.86], [-5.64, 3.25, 8.42], [-5.63, -1.08, 9.97], [-3.75, 4.34, 13.07], [-5.63, 3.25, 14.63], [-5.63, -1.08, 16.18], [-3.75, 4.34, 19.26], [-5.63, 3.25, 20.82], [-5.63, -1.08, 22.37], [-3.79, 4.38, 25.45], [-5.62, 3.25, 27.02], [-5.59, -1.09, 28.62], [-11.27, -2.17, 6.86], [-0.0, 6.5, 8.42], [-0.0, 2.17, 9.97], [-11.26, -2.17, 13.07], [0.0, 0.0, 14.63], [0.0, 2.17, 16.18], [-11.26, -2.17, 19.26], [0.0, 0.0, 20.82], [0.0, 2.17, 22.37], [-11.24, -2.16, 25.45], [-13.13, 3.23, 26.97], [-13.14, -1.06, 28.45], [-0.0, 4.33, 6.86], [-1.88, 3.25, 8.42], [-1.88, 5.42, 9.97], [0.0, 4.34, 13.07], [-1.88, 3.25, 14.63], [-1.88, 5.42, 16.18], [0.0, 4.34, 19.26], [-1.88, 3.25, 20.82], [-1.88, 5.42, 22.37], [-13.13, 1.08, 25.42], [-1.91, 3.28, 26.96], [-1.86, 5.43, 28.57], [-10.17, 2.86, 54.55], [-7.91, 2.81, 54.33], [-5.86, 4.6, 54.32], [-6.89, 3.7, 52.92], [-10.19, -0.38, 52.63], [-10.43, 1.53, 52.62], [-9.95, -2.29, 52.64], [-8.26, -0.22, 52.63], [-5.55, 1.09, 52.65], [-5.94, 4.63, 51.5], [-7.85, 2.76, 51.51], [-6.9, 0.44, 50.78], [-10.18, 2.88, 50.61], [-11.05, -1.43, 50.03], [-9.31, 0.7, 50.02], [-10.18, -0.37, 48.65], [-6.9, 3.7, 48.65], [-7.2, -0.87, 48.65], [-6.6, 1.76, 48.65], [-11.54, 2.28, 48.65], [-8.83, 3.49, 48.65], [-9.39, 0.71, 47.23], [-10.98, -1.44, 47.23], [-10.19, 2.89, 46.66], [-6.9, 0.45, 46.63], [-7.69, 2.62, 46.06], [-6.11, 4.78, 46.05], [-6.9, 3.7, 44.64], [-10.18, -0.36, 44.64], [-10.48, 1.57, 44.64], [-9.89, -2.3, 44.64], [-8.25, -0.16, 44.64], [-5.54, 1.05, 44.64], [-6.11, 4.78, 43.22], [-7.69, 2.62, 43.22], [-6.9, 0.45, 42.65], [-10.18, 2.89, 42.62], [-10.98, -1.44, 42.04], [-9.4, 0.72, 42.04], [-10.18, -0.37, 40.63], [-6.9, 3.7, 40.63], [-7.2, -0.87, 40.63], [-6.6, 1.76, 40.63], [-11.54, 2.28, 40.62], [-8.83, 3.49, 40.63], [-9.39, 0.71, 39.21], [-10.98, -1.44, 39.21], [-10.19, 2.89, 38.64], [-6.9, 0.45, 38.6], [-7.69, 2.62, 38.03], [-6.11, 4.78, 38.03], [-6.9, 3.7, 36.61], [-10.18, -0.36, 36.62], [-10.48, 1.57, 36.62], [-9.89, -2.3, 36.62], [-8.25, -0.16, 36.61], [-5.54, 1.05, 36.62], [-6.05, 4.76, 35.21], [-7.74, 2.64, 35.21], [-6.9, 0.45, 34.63], [-10.16, 2.91, 34.52], [-11.07, -1.34, 33.91], [-9.23, 0.66, 33.92], [-10.14, -0.34, 32.52], [-6.91, 3.68, 32.55], [-7.13, -0.9, 32.54], [-6.68, 1.76, 32.53], [-11.56, 2.27, 32.66], [-8.83, 3.51, 32.55], [-9.19, 0.65, 31.14], [-11.1, -1.33, 31.15], [-6.89, 0.39, 30.56], [-3.6, 4.48, 54.55], [-1.34, 4.44, 54.33], [-12.43, 2.97, 54.32], [-0.32, 5.33, 52.92], [-3.62, 1.25, 52.63], [-3.86, 3.16, 52.62], [-3.37, -0.66, 52.64], [-1.69, 1.4, 52.63], [-12.12, -0.54, 52.65], [-12.51, 3.01, 51.5], [-1.28, 4.39, 51.51], [-0.33, 2.07, 50.78], [-3.61, 4.51, 50.61], [-4.48, 0.2, 50.03], [-2.74, 2.33, 50.02], [-3.61, 1.26, 48.65], [-0.33, 5.33, 48.65], [-0.63, 0.76, 48.65], [-0.03, 3.39, 48.65], [-4.97, 3.91, 48.65], [-2.26, 5.12, 48.65], [-2.82, 2.34, 47.23], [-4.41, 0.18, 47.23], [-3.62, 4.51, 46.66], [-0.33, 2.07, 46.63], [-1.12, 4.25, 46.06], [-12.68, 3.16, 46.05], [-0.33, 5.32, 44.64], [-3.61, 1.26, 44.64], [-3.91, 3.19, 44.64], [-3.32, -0.67, 44.64], [-1.68, 1.47, 44.64], [-12.11, -0.57, 44.64], [-12.68, 3.15, 43.22], [-1.12, 4.25, 43.22], [-0.33, 2.07, 42.65], [-3.61, 4.51, 42.62], [-4.41, 0.18, 42.04], [-2.82, 2.34, 42.04], [-3.61, 1.26, 40.63], [-0.33, 5.33, 40.63], [-0.63, 0.76, 40.63], [-0.03, 3.39, 40.63], [-4.97, 3.91, 40.62], [-2.26, 5.12, 40.63], [-2.82, 2.34, 39.21], [-4.41, 0.18, 39.21], [-3.62, 4.51, 38.64], [-0.33, 2.07, 38.6], [-1.12, 4.25, 38.03], [-12.68, 3.16, 38.03], [-0.33, 5.32, 36.61], [-3.61, 1.26, 36.62], [-3.91, 3.19, 36.62], [-3.32, -0.67, 36.62], [-1.68, 1.47, 36.61], [-12.11, -0.57, 36.62], [-12.6, 3.13, 35.23], [-1.19, 4.26, 35.23], [-0.31, 2.07, 34.71], [-3.65, 4.5, 34.53], [-4.58, 0.25, 33.9], [-2.71, 2.22, 34.0], [-3.61, 1.27, 32.56], [-0.34, 5.29, 32.68], [-0.64, 0.7, 32.74], [-0.04, 3.38, 32.68], [-4.98, 3.86, 32.56], [-2.27, 5.07, 32.65], [-2.58, 2.27, 31.25], [-4.54, 0.36, 31.12], [-0.31, 1.95, 30.87]], "largest_force_eV_per_A": 0.059}, "notes_on_the_results": {"warnings": ["AgAuF₄'s bare levels, and so the dipole, are those of its partly filled plane, and may be far from a real surface's. So may the line-up, where the crystals hardly bond."]}, "run_times": ["structure search with the learned potential PET-MAD and D3 (228 atoms): 711 s on 16 vCPUs (AMD EPYC).", "r²SCAN+rVV10 potentials and edges of a bulk crystal in our DFT code, 2 runs (3 to 12 atoms): 3 to 5 s each on 16 vCPUs (AMD EPYC).", "HSE06 band edges of a bulk crystal in our DFT code, 2 runs (3 to 12 atoms): 6 to 8 s each on 16 vCPUs (AMD EPYC).", "r²SCAN+rVV10 relaxation of a slab in our DFT code, 3 runs (84 to 228 atoms): 129 to 1,044 s each on 16 vCPUs (AMD EPYC, Intel Xeon).", "r²SCAN+rVV10 single point of a slab in our DFT code, 3 runs (84 to 228 atoms): 86 to 793 s each on 16 vCPUs (AMD EPYC, Intel Xeon)."]}